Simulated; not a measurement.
{"formula": "Tc3Te4Cl", "space_group": "P-1", "property": "Bader charges", "method": {"name": "r²SCAN+rVV10, with Bader's analysis of the density", "program": "our DFT code", "known_error": "In our tests on over 100 crystals, our DFT code's and VASP's mean charges of an element differed by 0.01 e in the median, and by about 0.3 e at most, in perchlorates, where our DFT code's match a calculation with all the electrons."}, "notes": ["Sites are numbered by element in the order of the structure's list, and are given only where an element's atoms differ by 0.05 e or more.", "A Bader charge is not an oxidation state: in a salt it's usually smaller, and in an alloy it also counts how the atoms share the space.", "Our own script averages the atoms' charges, and gives any maximum of the density on a bond between two like atoms of a non-metal or metalloid to those atoms.", "The values leave out spin–orbit coupling.", "The remaining notes are on the crystal's structure and ground state.", "The ground state's two gaps alone don't show whether spin–orbit coupling has inverted the bands.", "With spin–orbit coupling a gap in r²SCAN+rVV10 is usually too narrow, unless the bands are inverted, so it needn't be nearer the real one than the gap without."], "caution": "The crystal's structure or ground state is in some doubt; see the notes after the results.", "structure": {"cell": {"a": 6.998, "b": 7.023, "c": 9.086, "alpha": 75.72, "beta": 67.48, "gamma": 85.81}, "sites": [["Tc", "2i", 0.1095, 0.2568, 0.4635], ["Tc", "2i", 0.1675, 0.6307, 0.2815], ["Tc", "2i", 0.2084, 0.5359, 0.5728], ["Te", "2i", 0.0745, 0.3443, 0.1708], ["Te", "2i", 0.1561, 0.1643, 0.7513], ["Te", "2i", 0.2855, 0.9061, 0.3908], ["Te", "2i", 0.4933, 0.4175, 0.3057], ["Cl", "2i", 0.3732, 0.7966, 0.0052]], "relaxed_in": "r²SCAN+rVV10", "starting_structure": "a guess, made by putting other elements into another crystal's structure, and relaxing or resizing it with learned potentials"}, "values": {"mean_charges_e": {"Tc": 0.37, "Te": -0.13, "Cl": -0.6}, "charges_of_unlike_sites_e": {"Tc1": 0.31, "Tc2": 0.51, "Tc3": 0.3, "Te1": -0.12, "Te2": -0.1, "Te3": -0.17, "Te4": -0.13}, "mean_basin_volumes_Å3": {"Tc": 14.7, "Te": 31.9, "Cl": 28.0}}, "ground_state": {"method": "r²SCAN+rVV10", "program": "our DFT code", "energy_above_hull_meV_per_atom": 0, "magnetic_order": "none"}, "notes_on_the_results": {"notes": ["The remaining notes are on the crystal's structure and ground state.", "In r²SCAN+rVV10, a gap as narrow as this crystal's is often half the real one, or less."]}, "run_times": {"this_property": ["Our DFT code, r²SCAN+rVV10 single point with Bader charges (16 atoms, 112 k-points): 38 s on 16 vCPUs (Intel Xeon)."]}}